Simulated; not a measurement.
{"reaction": "Co(CH2CHCH2)(CO)3 + (CH3)2NNH2 → Co(CH3N(CH3)NH)(CO)3 + CH3CHCH2", "what": "Protolysis in the gas: the CH3N(CH3)NH of (CH3)2NNH2 takes the place of CH2CHCH2 on Co, and that leaves with its H.", "abbreviations": {"CH2CHCH2": "allyl"}, "about": "One reaction of two uncharged molecules in the gas. The first is a precursor for atomic layer or chemical vapour deposition, a fragment of one or the product of its earlier exchanges, and the other a co-reactant, etchant, by-product or radical that it may meet. Such reactions run where doses overlap, and are only analogues of those on a surface. The reaction was listed by rule, so the same pair may react faster in another way, and its molecules may never have been made. Each is taken as a monomer, though some, such as BH3 and many of Al's, dimerise. Formulas show which atoms are joined, and no multiple bonds.", "method": {"program": "PySCF 2.15.1, in Gaussian basis sets with density fitting. Elements beyond Kr have scalar-relativistic core potentials, and lighter ones no relativity.", "search": "The learned potential OrbMol-v2 searched each molecule's shapes, conformers and spins. It sought the path from random guesses with the bonds half made, and by drawing the free molecules together, and followed each saddle down on both sides. Isomers of one complex are taken to interconvert freely.", "structures": "The lowest few forms of each molecule and the lowest path's saddles were relaxed in ωB97X-D3(BJ), in def2-TZVP with def2-SVP on C and H. So were that path's intermediates, and the reactants' complex and the deepest one where the potential binds them by over 34 kJ/mol, in one whole spin. That functional also gave the harmonic vibrations (by finite differences), the dipoles, the Mayer bond orders and the Hirshfeld charges, whose free atoms are spherical, spin-restricted Hartree–Fock ones.", "energies": "Single points on those structures in def2-TZVPD, with no counterpoise correction. ωB97M-V is the main method, and each molecule has the spin that is lowest in it. Open shells are unrestricted, and so is a singlet saddle, pair's complex or molecule with a partly filled d shell, where ωB97X-D3(BJ) finds that lower. Those states were tested for stability only in that functional, from which the others start. The d⁰ molecules of Cr, Ru and Os were tested too, unless a doubt says otherwise, but are taken as open shells only where all four functionals prefer that by 8 kJ/mol or more, since exact exchange favours it. Other singlet molecules are restricted and untested. r²SCAN has no exact exchange, and usually puts barriers too low. Spin–orbit coupling is left out, but for the levels of free O, OH and halogen atoms, which are from separate first-order PBE0 runs in our DFT code.", "thermal_terms": "Ideal gases at 1 bar, of rigid rotors with unscaled harmonic vibrations, each in one conformer. The entropy of modes under about 100 cm⁻¹ is damped by Grimme's formula. All the methods share these terms.", "rates": "Transition-state theory from the free reactants over each saddle, with Eckart's tunnelling. That is in series with their meeting, as hard spheres 5 Å across, and with the products' parting, by detailed balance with such a meeting (or for a single product, with its falling apart at kT/h). They're forward rates, in the limit of high pressure, with any complex in a steady state. An error of 10 kJ/mol changes one eightfold at 300 °C. The shared entropies' error can be tenfold too, and isn't in the spread."}, "known_errors": ["Against measurements on small molecules, ωB97M-V missed three of our five marks. Its reaction enthalpies are off by 7 kJ/mol on average (8%) in 27 cases with no transition metal, which passed, and by 20 (24%) in 14 with one, which missed. Its 16 rates of abstraction are off threefold on average, which passed. Its 12 other rates are off twentyfold, and their changes between like cases by 106%, which missed. The worst are its only two of transition metals: Ti(NMe2)4 with NH3 is ten million times too slow, for no known reason, and Fe(CO)4 with H2, which changes spin, 20,000 times too fast. Its 20 activation energies are off by 7 kJ/mol (42%), which missed. In that order CCSD(T), which lacks that Ti case, is off by 6%, 16%, elevenfold, eightfold and 21%. Four more cases have no calculated rate. Nearly all the rates are of silanes and germanes, and none is of Mo, W, Ru, Rh or Ir, nor of an exchange between centres, a silylation, an addition to an oxo or a transfer of O.", "In 47 random cases with a rate, most of them small, a separate search from other random starts gave one over ten times higher in 1 (2%), by 300,000 times, and over ten times lower in 2.", "DFT refines only the potential's lowest saddle for a stage, unless that fails. "], "molecules": {"Co(CH2CHCH2)(CO)3": {"spin": "singlet", "reacting_bonds": ["Co–C 1.99 Å, order 0.48; summed over that group's 3 donor atoms, 1.93"], "charges_e": ["Co -0.02"], "dipole_D": 1.75, "symmetry_number": 1}, "(CH3)2NNH2": {"spin": "singlet", "reacting_bonds": ["H–N 1.01 Å, order 0.99"], "dipole_D": 1.7, "symmetry_number": 1}, "Co(CH3N(CH3)NH)(CO)3": {"spin": "singlet", "reacting_bonds": ["Co–N 1.92 Å, order 0.83; summed over that group's 2 donor atoms, 1.29"], "charges_e": ["Co -0.03"], "dipole_D": 4.41, "symmetry_number": 1}, "CH3CHCH2": {"spin": "singlet", "reacting_bonds": ["H–C 1.10 Å, order 0.96"], "dipole_D": 0.39, "symmetry_number": 1}}, "reaction_enthalpy_at_298_K_kJ_mol": {"ωB97M-V": 23.9, "PW6B95-D3(BJ)": 19.9, "PBE0-D3(BJ)": 24.0, "r²SCAN-D4": 15.1, "range": "8.9 kJ/mol, 43% of their mean size", "signs": "agree"}, "of_which_zero_point_kJ_mol": -3.4, "reaction_entropy_at_298_K_J_mol_K": 7.9, "ωB97M-V_reaction_free_energy_at_1_bar_kJ_mol": {"100 °C": 21.3, "200 °C": 21.0, "300 °C": 20.8, "400 °C": 20.7}, "paths": [{"whole_spin": "singlet", "tries": 240, "path": "The lowest that one search found. A lower one may exist.", "another_search": "Those tries were in two searches, and the other's path is 0.5 powers of ten slower at 300 °C in ωB97M-V.", "stages": [{"saddle_between": "the reactants' complex and the products' complex, by descents on the potential, whose saddle is like this one", "imaginary_mode_cm-1": "1488i", "enthalpy_over_the_free_reactants_at_298_K_kJ_mol": {"ωB97M-V": 96.8, "PW6B95-D3(BJ)": 94.3, "PBE0-D3(BJ)": 80.4, "r²SCAN-D4": 74.3, "range": "22.5 kJ/mol, 26% of their mean size", "signs": "agree"}, "of_which_zero_point_kJ_mol": -10.0, "entropy_at_298_K_J_mol_K": -189.2, "parting": ["Co–C 2.22 Å, order 0.48; summed over that group's 3 donor atoms, 0.73", "H–N 1.33 Å, order 0.36"], "forming": ["Co–N 1.93 Å, order 0.68", "H–C 1.36 Å, order 0.61"], "charge_on_the_first_reactants_atoms_e": -0.06, "structure_Å": "Co 0.00 0.00 0.00; C -1.98 0.85 0.51; H -2.48 0.09 1.12; H -1.78 1.79 1.04; C -2.30 0.92 -0.85; H -1.93 1.80 -1.40; C -2.93 -0.13 -1.57; H -3.15 0.05 -2.63; H -3.72 -0.67 -1.04; C 0.60 -0.95 1.40; O 0.99 -1.59 2.26; C 0.62 1.55 0.63; O 1.00 2.54 1.04; C 0.81 0.25 -1.61; O 1.36 0.43 -2.59; C 0.94 -3.06 -1.14; H 1.68 -2.35 -0.73; H 1.43 -3.66 -1.93; H 0.63 -3.75 -0.32; N -0.18 -2.34 -1.71; C -1.12 -3.25 -2.35; H -1.56 -3.97 -1.63; H -1.94 -2.67 -2.81; H -0.60 -3.81 -3.14; N -0.87 -1.57 -0.72; H -1.20 -2.22 0.00; H -1.91 -1.00 -1.32"}]}], "rates": {"°C": [100, 200, 300, 400], "log10_rate_constant_cm3_per_molecule_and_s": {"ωB97M-V": [-29.2, -26.5, -24.7, -23.3], "PW6B95-D3(BJ)": [-28.8, -26.2, -24.5, -23.2], "PBE0-D3(BJ)": [-26.9, -24.7, -23.2, -22.1], "r²SCAN-D4": [-26.0, -24.0, -22.6, -21.6], "range": [3.2, 2.5, 2.1, 1.7]}, "ωB97M-V_log10_chance_per_collision": [-19.7, -17.1, -15.3, -14.0], "ωB97M-V_limited_at_300_°C_by": "a saddle", "ωB97M-V_tunnelling_factor_at_the_highest_saddle": [5.8, 2.7, 1.9, 1.6]}, "run_times": ["search over shapes, conformers and spins, with the learned potential OrbMol-v2, 4 runs (9 to 18 atoms): 20 to 186 s each on 4 vCPUs (AMD EPYC, Intel Xeon).", "ωB97X-D3(BJ) relaxations and vibrations, and single points in four functionals, in PySCF (15 atoms): 2,497 s on 8 vCPUs (AMD EPYC).", "ωB97X-D3(BJ) relaxations and vibrations, and single points in four functionals, in PySCF, 2 runs (9 to 12 atoms): 117 to 291 s each on 4 vCPUs (AMD EPYC).", "ωB97X-D3(BJ) relaxations and vibrations, and single points in four functionals, in PySCF (18 atoms): 4,751 s on 16 vCPUs (AMD EPYC).", "search for a reaction's path, with the learned potential OrbMol-v2, 3 runs (27 atoms): 1,474 to 2,714 s each on 16 vCPUs (AMD EPYC).", "ωB97X-D3(BJ) saddle search and vibrations, and single points in four functionals, in PySCF, 2 runs (27 atoms): 4,066 to 4,149 s each on 16 vCPUs (Intel Xeon)."]}